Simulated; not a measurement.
{"formula": "Ta2Pt3Zn", "space_group": "P4/mmm", "property": "plasma frequency and Fermi velocity", "method": {"name": "r²SCAN", "program": "The DFT code and BoltzTraP2 26.3.1", "known_error": "In our tests on 28 metals, its plasma frequencies missed the measured ones by 13% in the median and were mostly too high, most of all in the magnets Fe and FeSn, at 1.7 and 2.6 times the measured."}, "notes": ["BoltzTraP2 interpolated the bands from 540 irreducible k-points. The sums over the Fermi surface are at 300 K, without spin–orbit coupling. The plasma frequency is Drude's, unscreened. All electrons are taken to have one mean free path λ, which isn't calculated. Correlations that make electrons heavier are left out."], "structure": {"cell": {"a": 2.829, "c": 11.601}, "sites": [["Ta", "2g", 0, 0, 0.1755], ["Pt", "1c", 0.5, 0.5, 0], ["Pt", "2h", 0.5, 0.5, 0.3449], ["Zn", "1b", 0, 0, 0.5]], "relaxed_in": "r²SCAN", "starting_structure": "a guess, made by putting other elements into another crystal's structure, and relaxing or resizing it with learned potentials"}, "values": {"plasma_frequency_eV": 5.52, "rms_fermi_velocity_1e5_m_per_s": 6.75, "resistivity_times_mean_free_path_1e-16_ohm_m2": 11.8, "lowest_plasma_frequency_eV": 5.28, "highest_plasma_frequency_eV": 5.64, "resistivity_times_mean_free_path_along_best_axis_1e-16_ohm_m2": 11.2, "resistivity_times_mean_free_path_along_worst_axis_1e-16_ohm_m2": 13.1}, "ground_state": {"method": "r²SCAN", "program": "dft", "energy_above_hull_meV_per_atom": 1, "magnetic_order": "none"}, "notes_on_the_results": {"notes": ["The plasma frequency is 5.64 eV in the ab plane and 5.28 along c, with a root mean square of 5.52. On their own k-mesh, these sums have 0.40 states per eV and atom at the Fermi level.", "The resistivity times λ is 11.2 × 10⁻¹⁶ Ω m² in the ab plane and 13.1 along c, with a harmonic mean of 11.8."]}, "run_times": {"this_property": ["r²SCAN single point with band energies, 4 runs (6 atoms, 484 k-points): from 11 s (bands at 90 k-points) to 25 s (bands at 320 k-points) on 4 vCPUs (AMD EPYC), summing to 76 s.", "r²SCAN single point with band energies (6 atoms, 484 k-points, bands at 540 k-points): 8 s on 16 vCPUs (AMD EPYC).", "BoltzTraP2, band interpolation and Boltzmann transport, 3 runs (6 atoms, 8 bands): from 14 s (90 irreducible k-points) to 18 s (207 irreducible k-points) on 4 vCPUs (AMD EPYC), summing to 48 s.", "Together these used 10 vCPU-minutes."]}}